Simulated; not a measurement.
{"formula": "Gd3Mg2Sb3O14", "space_group": "R-3m", "property": "band gap", "method": {"name": "HSE06, without phonons or spin–orbit coupling, but for the values that name the coupling", "program": "dft", "known_error": "In our tests on crystals other than halides to which it gave 4 to 6 eV, HSE06 missed 14 measured band gaps by 0.4 eV on average, nearly always too narrow, and 28 edges of absorption by as much, either way."}, "notes": ["The least direct gap is taken within one spin.", "That is with the moments along c, and is only an estimate, since a magnet's band edges may be other states in the two methods.", "Coordinates of k are in the reciprocal axes of the conventional cell.", "The remaining notes are on the crystal's structure and ground state.", "r²SCAN can choose the wrong magnetic order, or give one to a crystal that really has none."], "caution": "The crystal's structure or ground state is in some doubt; see the notes after the results.", "values": {"band_gap_eV": 4.61, "gap_type": "indirect", "valence_top_at": "zone-boundary point k = (0, 0, 1.5)", "conduction_bottom_at": "Γ", "least_direct_gap_eV": 4.81, "least_direct_gap_at": "Γ", "band_gap_with_spin_orbit_eV": 4.6}, "structure": {"cell": {"a": 7.359, "c": 17.374}, "sites": [["Gd", "9d", 0.5, 0, 0.5], ["Mg", "3a", 0, 0, 0], ["Mg", "3b", 0, 0, 0.5], ["Sb", "9e", 0.5, 0, 0], ["O", "6c", 0, 0, 0.1152], ["O", "18h", 0.1352, 0.8648, 0.6886], ["O", "18h", 0.145, 0.855, 0.4436]], "relaxed_in": "r²SCAN", "starting_structure": "a guess, made by putting other elements into another crystal's structure, and relaxing or resizing it with learned potentials"}, "ground_state": {"method": "r²SCAN", "program": "dft", "energy_above_hull_meV_per_atom": 0, "band_gap_eV": 3.52, "band_gap_with_spin_orbit_eV": 3.51, "magnetic_order": "ferrimagnetic", "kind_of_order_is_decided_in_this_method": false}, "notes_on_the_results": {"notes": ["Both edges belong to the majority spin.", "The gap with spin–orbit coupling is HSE06's, less the 0.01 eV that the coupling takes from the gap in r²SCAN on this structure.", "The remaining notes are on the crystal's structure and ground state.", "The magnetic order is undecided, since the lowest states are too close to rank with confidence.", "The gap depends on the order: in r²SCAN and on the same k-points, another state, with opposed spins and no net moment, has a gap that is 0.14 eV wider."]}, "run_times": {"this_property": ["HSE06 single point with band energies (22 atoms, 3×3×3 k-mesh, bands at 6 k-points, spin-polarised): 1.7 min on 16 vCPUs (Intel Xeon)."]}}